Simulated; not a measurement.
{"formula": "RaY2PdO5", "space_group": "P4/mbm", "property": "effective masses", "method": {"name": "r²SCAN without spin–orbit coupling or phonons, as the bare bands' conductivity masses, averaged over each edge's carriers at 300 K", "program": "The DFT code and BoltzTraP2 26.3.1"}, "notes": ["A carrier's mass is the harmonic mean over directions.", "The distance to the next band is the least at one k-point, among the states within 0.1 eV of the edge.", "Coordinates of k are in the reciprocal axes of the conventional cell.", "The remaining notes are on the crystal's structure and ground state.", "Nearly all the compounds of Ra from which the hull is built are copies of like elements' compounds, so a missing competing phase is likelier than usual.", "In our tests on compounds of Rh, Ir, Pd, Pt or Au with oxygen or a halogen, the gap in r²SCAN was typically 30 to 50% narrower than HSE06's, which may itself be too wide."], "caution": "Some of these results are doubtful; see the notes after them.", "structure": {"cell": {"a": 6.57, "c": 5.903}, "sites": [["Ra", "2a", 0, 0, 0], ["Y", "4h", 0.1738, 0.6738, 0.5], ["Pd", "2d", 0, 0.5, 0], ["O", "2b", 0, 0, 0.5], ["O", "8k", 0.3613, 0.8613, 0.2613]], "relaxed_in": "r²SCAN", "starting_structure": "a guess, made by putting other elements into another crystal's structure, with its cell estimated from like compounds, by learned potentials and a fit to DFT's volumes"}, "values": {"electron_mass_mₑ": 3.7, "electron_masses_by_direction_mₑ": {"in the ab plane": 9.4, "along c": 1.7}, "electron_density_of_states_mass_mₑ": 10, "effective_density_of_conduction_states_at_300_K_per_cm3": 8.1e+20, "conduction_bottom_at": "near k = (0.33, 0.26, 0.5)", "distance_to_the_next_conduction_band_eV": 0.0, "hole_mass_mₑ": 3.3, "hole_masses_by_direction_mₑ": {"in the ab plane": 3.6, "along c": 2.8}, "hole_density_of_states_mass_mₑ": 7.3, "effective_density_of_valence_states_at_300_K_per_cm3": 5e+20, "valence_top_at": "Z", "distance_to_the_next_valence_band_eV": 0.0}, "ground_state": {"method": "r²SCAN", "program": "dft", "energy_above_hull_meV_per_atom": 3, "magnetic_order": "none"}, "notes_on_the_results": {"on_the_method": {"known_error": "We have no test on bands as narrow as its electrons' and holes', whose masses depend strongly on the functional, and whose real carriers often hop as small polarons."}}, "run_times": {"this_property": ["r²SCAN single point with band energies, 2 runs (18 atoms, 36 k-points): 16 s (bands at 1 k-point) and 29 s (bands at 30 k-points) on 4 vCPUs (Intel Xeon).", "r²SCAN single point with band energies, 4 runs (18 atoms, 36 k-points): from 15 s (bands at 175 k-points) to 37 s (bands at 320 k-points) on 16 vCPUs, summing to 1.9 min.", "BoltzTraP2, band interpolation and Boltzmann transport (18 atoms, 8 bands, 420 irreducible k-points): 4 s on 4 vCPUs (AMD EPYC).", "Together these used 34 vCPU-minutes."]}}